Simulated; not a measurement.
{"material": "P6₃/mmc MoS₂(0001) on P-3m1 CaZn₂P₂(0001)", "family": "junctions of semiconductors and insulators", "design": {"substrate": "CaZn2P2", "film": "MoS2", "fit": 1}, "method": "One abrupt interface between two stoichiometric slabs in vacuum, at 0 K, with the film strained to the substrate. Indices are on the axes of each space group's standard setting. Each crystal was relaxed beforehand in r²SCAN+rVV10 in VASP. The learned potential PET-MAD ranked its faces and endings, and with D3 chose the arrangement, and but for magnetic metals and some other magnets set the film's thinning and inner displacements and each slab's far face, which DFT holds as they are. r²SCAN+rVV10 in our DFT code (PAW, 480 eV, dipole correction) relaxed up to 6 Å on each side of the interface, and the same atoms of each slab alone, for up to three pairs of endings. The values are those of the pair with the highest work of separation less the cost of its two cuts, which is the potential's less what the bare slabs gain in DFT. Band edges are those of the unstrained bulk crystals in HSE06, plus any spin–orbit shift from r²SCAN in VASP, lined up by the atoms' potentials in each slab's middle, and followed to the interface along any field there.", "check_against_measurements": {"summary": "The valence offsets were compared with published measurements on 103 pairs, whatever face was measured, and the conduction offsets on 40, many of them derived from measured gaps. They were 0.91 and 0.93 eV off (root mean square). Half of the valence offsets were within 0.38 eV, but 19 missed by over 1 eV, and the worst by 3.9 eV. Sorted afterwards, those with a face that is said to be made neutral by a partly filled plane, or with a warning of a field, did no better than predicting no change, and those with a gap of over 6 eV were about 1.2 eV off. The work and the dipole are unchecked. About a fifth of the library was added after this comparison: most of its magnets, ordered alloys and semimetals, every crystal of over 24 atoms, and those with Pr, Nd or a noble gas.", "properties": {"valence offset": {"bar": "missed, with a mean error in a change of 0.92 eV, against a bar of 0.35 and 1.76 for predicting no change", "least_change_taken_as_resolved": "0.95 eV"}, "conduction offset": {"bar": "missed, with a mean error in a change of 0.70 eV, against a bar of 0.35 and 1.42 for predicting no change", "least_change_taken_as_resolved": "0.95 eV"}}}, "warnings": ["Nothing tests how far the two crystals would react in time, or whether this interface could be grown. Other faces, endings or oxygen contents can give very different values."], "substrate": {"formula": "CaZn2P2", "space_group": "P-3m1", "lattice_lengths_A": [4.004, 4.004, 6.79], "face": "(0001)", "cells_in_the_ending": 1, "outer_planes_before_relaxing": "Zn, P at 0.7 Å, Ca at 2.5 Å", "on_the_relaxed_bare_face": "each element's outermost atom lies at a depth of 0.0 Å for Zn, 0.3 Å for P and 2.3 Å for Ca", "hse06_gap_eV": 1.5, "r2scan_rvv10_gap_without_spin_orbit_coupling_eV": 1.08, "spin_orbit_coupling_included": true, "bare_ionisation_energy_eV": 4.84, "bare_electron_affinity_eV": 3.34}, "film": {"formula": "MoS2", "space_group": "P6_3/mmc", "lattice_lengths_A": [3.175, 3.175, 12.402], "face": "(0001)", "cells_in_the_ending": 1, "outer_planes_before_relaxing": "S, Mo at 1.6 Å", "on_the_relaxed_bare_face": "each element's outermost atom lies at a depth of 0.0 Å for S and 1.6 Å for Mo", "note": "The lattice lengths are the unstrained crystal's, and the bare levels the strained film's.", "hse06_gap_eV": 1.45, "r2scan_rvv10_gap_without_spin_orbit_coupling_eV": 1.01, "spin_orbit_coupling_included": true, "bare_ionisation_energy_eV": 5.49, "bare_electron_affinity_eV": 4.05}, "fit": "7 cells of MoS₂(0001) on 4 of CaZn₂P₂(0001), with [1-540] along [11-20], in 55.5 Å² and 164 atoms; the film is strained by −4.7% and −4.7% in the plane and +2.8% along its normal", "values": {"valence_offset_eV": -0.66, "conduction_offset_eV": -0.71, "work_of_separation_J_per_m2": 0.41, "shortest_distance_across_A": 2.88, "interface_dipole_eV": -0.01, "alignment": "staggered (type II), with the lower conduction edge in MoS₂ and the higher valence edge in CaZn₂P₂"}, "standard_errors": {}, "definitions": {"valence_offset_eV": "The film's valence edge less the substrate's.", "conduction_offset_eV": "The film's conduction edge less the substrate's.", "work_of_separation_J_per_m2": "The energy to part the interface into two relaxed slabs, with the film still strained.", "shortest_distance_across_A": "The shortest distance between an atom of the substrate and one of the film.", "interface_dipole_eV": "How far joining raises the film's levels against the substrate's, from where a common vacuum level puts them."}, "search": ["the learned potential PET-MAD, with D3's dispersion, relaxed 32 placings, and has a work of separation of 0.57 J/m² for this one", "CaZn₂P₂ ends, before relaxing and in one cell of its face, in Zn, P at 0.7 Å, Ca at 2.5 Å", "MoS₂ ends, before relaxing and in one cell of its face, in S, Mo at 1.6 Å"], "other_endings": [], "bonding": "shortest distance across 2.88 Å (S–Zn, the film's atom first); contacts within 1.17 times their covalent radii and 0.7 Å of both atoms' shortest: none", "structure": {"cell_A": [[8.007, 0.0, 0.0], [-4.004, 6.935, 0.0], [0.0, 0.0, 64.0]], "symbols": "Zn P Ca P Zn Zn P Ca P Zn Zn P Ca P Zn Zn P Ca P Zn Zn P Ca P Zn Zn P Ca P Zn Zn P Ca P Zn Zn P Ca P Zn Zn P Ca P Zn Zn P Ca P Zn Zn P Ca P Zn Zn P Ca P Zn Zn P Ca P Zn Zn P Ca P Zn Zn P Ca P Zn Zn P Ca P Zn S Mo S S Mo S S Mo S S Mo S S Mo S S Mo S S Mo S S Mo S S Mo S S Mo S S Mo S S Mo S S Mo S S Mo S S Mo S S Mo S S Mo S S Mo S S Mo S S Mo S S Mo S S Mo S S Mo S S Mo S S Mo S S Mo S S Mo S S Mo S", "substrate_atoms": 80, "positions_from_the_learned_potential_A": [[2.0, 1.16, 7.07], [-0.0, 2.31, 7.42], [4.0, 6.93, 9.34], [2.0, 1.16, 11.11], [0.0, 2.31, 11.8], [2.0, 1.16, 13.61], [0.0, 2.31, 14.32], [0.0, 0.0, 16.1], [2.0, 1.16, 17.89], [0.0, 2.31, 18.59], [2.0, 1.16, 20.4], [0.0, 2.31, 21.11], [0.0, 0.0, 22.89], [2.0, 1.16, 24.68], [0.0, 2.31, 25.38], [2.0, 1.16, 27.19], [-0.0, 2.31, 27.88], [8.0, 0.0, 29.68], [2.0, 1.16, 31.47], [-0.0, 2.29, 31.96], [-0.0, 4.62, 7.07], [-2.0, 5.78, 7.42], [6.0, 3.47, 9.34], [-0.0, 4.62, 11.11], [-2.0, 5.78, 11.8], [0.0, 4.62, 13.61], [-2.0, 5.78, 14.32], [-2.0, 3.47, 16.1], [0.0, 4.62, 17.89], [-2.0, 5.78, 18.59], [0.0, 4.62, 20.4], [-2.0, 5.78, 21.11], [-2.0, 3.47, 22.89], [0.0, 4.62, 24.68], [-2.0, 5.78, 25.38], [0.0, 4.62, 27.19], [-2.0, 5.78, 27.88], [5.99, 3.46, 29.69], [-0.01, 4.61, 31.5], [-2.0, 5.79, 31.95], [6.0, 1.16, 7.07], [4.0, 2.31, 7.42], [-0.0, 6.93, 9.34], [6.01, 1.16, 11.11], [4.0, 2.31, 11.8], [6.01, 1.16, 13.61], [4.0, 2.31, 14.32], [4.0, 0.0, 16.1], [6.01, 1.16, 17.89], [4.0, 2.31, 18.59], [6.01, 1.16, 20.4], [4.0, 2.31, 21.11], [4.0, 0.0, 22.89], [6.01, 1.16, 24.68], [4.0, 2.31, 25.38], [6.01, 1.16, 27.19], [4.0, 2.31, 27.87], [4.0, 0.01, 29.68], [5.99, 1.16, 31.5], [3.98, 2.32, 32.05], [4.0, 4.62, 7.07], [2.0, 5.78, 7.42], [2.0, 3.47, 9.34], [4.0, 4.62, 11.11], [2.0, 5.78, 11.8], [4.0, 4.62, 13.61], [2.0, 5.78, 14.32], [2.0, 3.47, 16.1], [4.0, 4.62, 17.89], [2.0, 5.78, 18.59], [4.0, 4.62, 20.4], [2.0, 5.78, 21.11], [2.0, 3.47, 22.89], [4.0, 4.62, 24.68], [2.0, 5.78, 25.38], [4.0, 4.62, 27.19], [2.0, 5.78, 27.88], [2.01, 3.46, 29.68], [4.0, 4.62, 31.49], [1.99, 5.78, 31.94], [0.75, 6.11, 56.93], [1.32, 4.45, 55.33], [0.75, 6.11, 53.72], [1.33, 4.46, 50.68], [0.76, 6.11, 49.08], [1.33, 4.46, 47.48], [0.76, 6.11, 44.3], [1.33, 4.46, 42.7], [0.76, 6.11, 41.1], [1.36, 4.46, 38.08], [0.78, 6.11, 36.48], [1.37, 4.47, 34.86], [2.46, 1.15, 56.93], [-0.97, 6.43, 55.33], [2.46, 1.15, 53.72], [-0.96, 6.44, 50.68], [2.47, 1.16, 49.08], [-0.96, 6.44, 47.48], [2.47, 1.15, 44.3], [-0.96, 6.44, 42.7], [2.47, 1.15, 41.1], [-0.94, 6.45, 38.07], [2.5, 1.16, 36.45], [-0.93, 6.44, 34.85], [-2.11, 5.12, 56.93], [-1.54, 3.46, 55.33], [-2.11, 5.11, 53.72], [-1.53, 3.47, 50.68], [-2.1, 5.12, 49.08], [-1.53, 3.47, 47.48], [-2.1, 5.12, 44.3], [-1.53, 3.46, 42.7], [-2.1, 5.12, 41.1], [-1.5, 3.47, 38.08], [-2.07, 5.12, 36.48], [-1.5, 3.47, 34.86], [0.18, 3.13, 56.93], [0.75, 1.48, 55.33], [0.18, 3.13, 53.72], [0.76, 1.49, 50.68], [0.18, 3.14, 49.08], [0.76, 1.49, 47.48], [0.19, 3.14, 44.3], [0.76, 1.48, 42.7], [0.19, 3.13, 41.1], [0.79, 1.5, 38.07], [0.21, 3.15, 36.47], [0.76, 1.5, 34.86], [7.61, 0.16, 56.93], [4.18, 5.44, 55.33], [7.61, 0.16, 53.72], [4.19, 5.45, 50.68], [7.62, 0.17, 49.08], [4.19, 5.45, 47.48], [7.62, 0.16, 44.3], [4.19, 5.45, 42.7], [7.62, 0.16, 41.1], [4.22, 5.45, 38.08], [7.65, 0.17, 36.48], [4.22, 5.47, 34.88], [3.04, 4.12, 56.93], [3.61, 2.47, 55.33], [3.03, 4.12, 53.72], [3.62, 2.48, 50.68], [3.04, 4.13, 49.08], [3.62, 2.48, 47.48], [3.05, 4.13, 44.3], [3.62, 2.47, 42.7], [3.05, 4.13, 41.1], [3.64, 2.48, 38.07], [3.08, 4.13, 36.46], [3.66, 2.48, 34.84], [5.32, 2.14, 56.93], [5.89, 0.49, 55.33], [5.32, 2.14, 53.72], [5.9, 0.5, 50.68], [5.33, 2.15, 49.08], [5.9, 0.5, 47.48], [5.33, 2.14, 44.3], [5.91, 0.49, 42.7], [5.33, 2.14, 41.1], [5.93, 0.5, 38.08], [5.36, 2.15, 36.47], [5.94, 0.49, 34.88]], "relaxed_positions_A": [[2.0, 1.16, 7.07], [-0.0, 2.31, 7.42], [4.0, 6.93, 9.34], [2.0, 1.16, 11.11], [0.0, 2.31, 11.8], [2.0, 1.16, 13.61], [0.0, 2.31, 14.32], [0.0, 0.0, 16.1], [2.0, 1.16, 17.89], [0.0, 2.31, 18.59], [2.0, 1.16, 20.4], [0.0, 2.31, 21.11], [0.0, 0.0, 22.89], [2.0, 1.16, 24.68], [0.0, 2.31, 25.38], [2.0, 1.16, 27.19], [0.0, 2.31, 27.89], [8.01, 0.0, 29.67], [2.01, 1.16, 31.53], [0.0, 2.3, 31.96], [-0.0, 4.62, 7.07], [-2.0, 5.78, 7.42], [6.0, 3.47, 9.34], [-0.0, 4.62, 11.11], [-2.0, 5.78, 11.8], [0.0, 4.62, 13.61], [-2.0, 5.78, 14.32], [-2.0, 3.47, 16.1], [0.0, 4.62, 17.89], [-2.0, 5.78, 18.59], [0.0, 4.62, 20.4], [-2.0, 5.78, 21.11], [-2.0, 3.47, 22.89], [0.0, 4.62, 24.68], [-2.0, 5.78, 25.38], [0.0, 4.62, 27.19], [-2.0, 5.78, 27.89], [6.0, 3.46, 29.67], [-0.01, 4.62, 31.56], [-2.0, 5.78, 31.95], [6.0, 1.16, 7.07], [4.0, 2.31, 7.42], [-0.0, 6.93, 9.34], [6.01, 1.16, 11.11], [4.0, 2.31, 11.8], [6.01, 1.16, 13.61], [4.0, 2.31, 14.32], [4.0, 0.0, 16.1], [6.01, 1.16, 17.89], [4.0, 2.31, 18.59], [6.01, 1.16, 20.4], [4.0, 2.31, 21.11], [4.0, 0.0, 22.89], [6.01, 1.16, 24.68], [4.0, 2.31, 25.38], [6.01, 1.16, 27.19], [4.01, 2.31, 27.89], [4.0, 0.01, 29.67], [5.99, 1.17, 31.55], [3.99, 2.32, 32.05], [4.0, 4.62, 7.07], [2.0, 5.78, 7.42], [2.0, 3.47, 9.34], [4.0, 4.62, 11.11], [2.0, 5.78, 11.8], [4.0, 4.62, 13.61], [2.0, 5.78, 14.32], [2.0, 3.47, 16.1], [4.0, 4.62, 17.89], [2.0, 5.78, 18.59], [4.0, 4.62, 20.4], [2.0, 5.78, 21.11], [2.0, 3.47, 22.89], [4.0, 4.62, 24.68], [2.0, 5.78, 25.38], [4.0, 4.62, 27.19], [2.01, 5.78, 27.9], [2.01, 3.46, 29.67], [4.0, 4.62, 31.55], [2.0, 5.78, 31.93], [0.78, 6.12, 57.13], [1.35, 4.47, 55.53], [0.78, 6.12, 53.92], [1.36, 4.48, 50.88], [0.79, 6.13, 49.28], [1.36, 4.48, 47.68], [0.79, 6.12, 44.5], [1.36, 4.47, 42.9], [0.79, 6.12, 41.3], [1.37, 4.46, 38.15], [0.79, 6.11, 36.55], [1.37, 4.47, 34.93], [2.5, 1.17, 57.13], [-0.94, 6.45, 55.53], [2.5, 1.17, 53.92], [-0.93, 6.46, 50.88], [2.51, 1.18, 49.28], [-0.93, 6.46, 47.68], [2.51, 1.17, 44.5], [-0.92, 6.45, 42.9], [2.51, 1.17, 41.3], [-0.93, 6.45, 38.14], [2.5, 1.16, 36.52], [-0.93, 6.44, 34.92], [-2.08, 5.13, 57.13], [-1.51, 3.48, 55.53], [-2.08, 5.13, 53.92], [-1.5, 3.49, 50.88], [-2.07, 5.14, 49.28], [-1.5, 3.49, 47.68], [-2.07, 5.13, 44.5], [-1.5, 3.48, 42.9], [-2.07, 5.13, 41.3], [-1.5, 3.47, 38.14], [-2.07, 5.13, 36.54], [-1.5, 3.47, 34.93], [0.21, 3.15, 57.13], [0.78, 1.5, 55.53], [0.21, 3.15, 53.92], [0.79, 1.51, 50.88], [0.22, 3.16, 49.28], [0.79, 1.51, 47.68], [0.22, 3.15, 44.5], [0.79, 1.5, 42.9], [0.22, 3.15, 41.3], [0.79, 1.5, 38.14], [0.21, 3.15, 36.54], [0.77, 1.5, 34.93], [7.65, 0.18, 57.13], [4.21, 5.46, 55.53], [7.64, 0.18, 53.92], [4.22, 5.47, 50.88], [7.65, 0.18, 49.28], [4.22, 5.47, 47.68], [7.66, 0.18, 44.5], [4.22, 5.46, 42.9], [7.66, 0.18, 41.3], [4.22, 5.45, 38.15], [7.65, 0.17, 36.56], [4.22, 5.47, 34.95], [3.07, 4.14, 57.13], [3.64, 2.49, 55.53], [3.07, 4.14, 53.92], [3.65, 2.5, 50.88], [3.08, 4.15, 49.28], [3.65, 2.5, 47.68], [3.08, 4.14, 44.5], [3.65, 2.49, 42.9], [3.08, 4.14, 41.3], [3.65, 2.48, 38.14], [3.08, 4.14, 36.54], [3.66, 2.48, 34.91], [5.36, 2.16, 57.13], [5.93, 0.51, 55.53], [5.36, 2.16, 53.92], [5.94, 0.52, 50.88], [5.37, 2.17, 49.28], [5.94, 0.52, 47.68], [5.37, 2.16, 44.5], [5.94, 0.51, 42.9], [5.37, 2.16, 41.3], [5.93, 0.5, 38.16], [5.36, 2.15, 36.54], [5.94, 0.49, 34.95]], "largest_force_eV_per_A": 0.045}, "notes_on_the_results": {"warnings": ["In the slab of MoS₂, the elements' potentials have shifted from the bulk's by amounts that differ by 0.31 eV, and their mean places its edges."]}, "run_times": ["structure search with the learned potential PET-MAD and D3 (164 atoms): 131 s on 16 vCPUs (Intel Xeon).", "r²SCAN+rVV10 potentials and edges of a bulk crystal in our DFT code, 2 runs (5 to 6 atoms): 5 to 6 s each on 16 vCPUs (AMD EPYC, Intel Xeon).", "HSE06 band edges of a bulk crystal in our DFT code, 2 runs (5 to 6 atoms): 6 to 8 s each on 16 vCPUs (AMD EPYC).", "r²SCAN+rVV10 relaxation of a slab in our DFT code, 3 runs (80 to 164 atoms): 62 to 413 s each on 16 vCPUs (AMD EPYC).", "r²SCAN+rVV10 single point of a slab in our DFT code, 3 runs (80 to 164 atoms): 73 to 595 s each on 16 vCPUs (AMD EPYC, Intel Xeon)."]}